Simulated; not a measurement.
{"formula": "Fr2PdBi2", "space_group": "Cmcm", "property": "Bader charges", "method": {"name": "r²SCAN+rVV10, with Bader's analysis of the density", "program": "our DFT code", "known_error": "In our tests on over 100 crystals, our DFT code's and VASP's mean charges of an element differed by 0.01 e in the median, and by about 0.3 e at most, in perchlorates, where our DFT code's match a calculation with all the electrons."}, "notes": ["A Bader charge is not an oxidation state: in a salt it's usually smaller, and in an alloy it also counts how the atoms share the space.", "Our own script averages the atoms' charges, and gives any maximum of the density on a bond between two like atoms of a non-metal or metalloid to those atoms.", "The values leave out spin–orbit coupling.", "The remaining notes are on the crystal's structure and ground state.", "Nearly all the compounds of Fr from which the hull is built are copies of like elements' compounds, so a missing competing phase is likelier than usual."], "caution": "The crystal's structure or ground state is in some doubt; see the notes after the results.", "structure": {"cell": {"a": 7.783, "b": 15.279, "c": 7}, "sites": [["Fr", "4c", 0, 0.1954, 0.25], ["Fr", "4c", 0, 0.6084, 0.25], ["Pd", "4a", 0, 0, 0], ["Bi", "8g", 0.19, 0.9007, 0.25]], "relaxed_in": "r²SCAN+rVV10", "starting_structure": "a guess, made by putting other elements into another crystal's structure, with its cell estimated from like compounds, by learned potentials and a fit to DFT's volumes"}, "values": {"mean_charges_e": {"Fr": 0.69, "Pd": -0.51, "Bi": -0.43}, "mean_basin_volumes_Å3": {"Fr": 45.1, "Pd": 24.9, "Bi": 46.5}}, "ground_state": {"method": "r²SCAN+rVV10", "program": "our DFT code", "energy_above_hull_meV_per_atom": 0, "magnetic_order": "none"}, "notes_on_the_results": {"notes": ["The remaining notes are on the crystal's structure and ground state.", "Spin–orbit coupling narrows the gap in r²SCAN+rVV10 little, if at all. In our tests on such compounds of Pb, Bi or Po, that gap was typically 20 to 30% narrower than HSE06's, which may itself be too wide."]}, "run_times": {"this_property": ["Our DFT code, r²SCAN+rVV10 single point with Bader charges (10 atoms, 90 k-points): 84 s on 4 vCPUs (Intel Xeon)."]}}